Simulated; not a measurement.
{"formula": "Ba6Sc2Ti4O17", "space_group": "P6_3/mmc", "property": "band gap", "method": {"name": "HSE06, without phonons or spin–orbit coupling, but for the values that name the coupling", "program": "dft"}, "values": {"band_gap_eV": 4.21, "gap_type": "direct", "valence_top_at": "Γ", "conduction_bottom_at": "Γ", "least_direct_gap_eV": 4.21, "band_gap_with_spin_orbit_eV": 4.21}, "structure": {"cell": {"a": 5.827, "c": 29.142}, "sites": [["Ba", "2a", 0, 0, 0], ["Ba", "2b", 0, 0, 0.25], ["Ba", "4f", "1/3", "2/3", 0.09], ["Ba", "4f", "1/3", "2/3", 0.681], ["Sc", "4e", 0, 0, 0.1281], ["Ti", "4f", "1/3", "2/3", 0.2033], ["Ti", "4f", "1/3", "2/3", 0.5577], ["O", "4f", "1/3", "2/3", 0.0027], ["O", "6h", 0.4823, 0.9646, 0.25], ["O", "12k", 0.165, 0.33, 0.5811], ["O", "12k", 0.171, 0.342, 0.1682]], "relaxed_in": "r²SCAN", "starting_structure": "a guess, made by putting other elements into another crystal's structure, and relaxing or resizing it with learned potentials"}, "ground_state": {"method": "r²SCAN", "program": "dft", "energy_above_hull_meV_per_atom": 0, "band_gap_eV": 3.08, "magnetic_order": "none"}, "notes_on_the_results": {"notes": ["Spin–orbit coupling doesn't change the gap in r²SCAN on this structure, and so is taken not to change HSE06's."], "on_the_method": {"known_error": "In our tests on 35 oxides of early transition metals to which it gave over 4 eV, HSE06's gap was always wider than the measured one, mostly an edge of absorption, by 1.0 eV on average."}}, "run_times": {"this_property": ["HSE06 single point with band energies (58 atoms, 16 k-points, bands at 4 k-points): 1.7 min on 32 vCPUs (Intel Xeon).", "r²SCAN+SOC single point with band energies (58 atoms, 16 k-points, with a search for the band edges over many further k-points): 94 s on 16 vCPUs (Intel Xeon).", "Together these used 81 vCPU-minutes.", "Of these, the runs added for a study of the band edges with spin–orbit coupling (methods run: r²SCAN+SOC) used 25 vCPU-minutes.", "A calculation may also rest on runs that weren't added for it."]}}